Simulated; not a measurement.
{"formula": "Fr2BiInI6", "space_group": "Fm-3m", "property": "band gap", "method": {"name": "HSE06, without phonons or spin–orbit coupling, but for the values that name the coupling", "program": "dft", "known_error": "In our tests on 27 semiconductors to which it gave under 1 eV, HSE06 missed the measured gap by 0.2 eV on average."}, "notes": ["The change that spin–orbit coupling makes to the gap is from HSE06 made self-consistent with it.", "In our tests on 16 gaps under 4 eV, HSE06 with the coupling was 0.2 eV narrower than measured on average, and it can be 1 eV narrower in an ionic crystal.", "The remaining notes are on the crystal's structure and ground state.", "Nearly all the compounds of Fr from which the hull is built are copies of like elements' compounds, so a missing competing phase is likelier than usual.", "The ground state's two gaps alone don't show whether spin–orbit coupling has inverted the bands."], "caution": "Some of these results are doubtful; see the notes after them.", "structure": {"cell": {"a": 12.426}, "sites": [["Fr", "8c", 0.25, 0.25, 0.25], ["Bi", "4a", 0, 0, 0], ["In", "4b", 0.5, 0.5, 0.5], ["I", "24e", 0.2468, 0, 0]], "relaxed_in": "r²SCAN+rVV10", "starting_structure": "a guess, made by putting other elements into another crystal's structure, with its cell estimated from like compounds, by learned potentials and a fit to DFT's volumes"}, "values": {"band_gap_eV": 0.44, "gap_type": "direct", "valence_top_at": "Γ", "conduction_bottom_at": "Γ", "least_direct_gap_eV": 0.44, "band_gap_with_spin_orbit_eV": 0.32, "least_direct_gap_with_spin_orbit_eV": 0.32}, "ground_state": {"method": "r²SCAN+rVV10", "program": "dft", "energy_above_hull_meV_per_atom": 31, "band_gap_eV": 0.28, "band_gap_with_spin_orbit_eV": 0.25, "magnetic_order": "none"}, "notes_on_the_results": {"notes": ["In so narrow a gap the coupling may have inverted the bands, which this calculation doesn't check."]}, "run_times": {"this_property": ["HSE06 single point with band energies, 3 runs (10 atoms): from 12 s (3×3×3 k-mesh, bands at 1 k-point) to 36 s (16 k-points, bands at 2 k-points) on 32 vCPUs (Intel Xeon), summing to 67 s.", "HSE06 single point (10 atoms, 16 k-points): 19 s on 16 vCPUs (Intel Xeon).", "HSE06+SOC single point with band energies, 3 runs (10 atoms, 3×3×3 k-mesh): from 39 min to 51 min (both of those: bands at 3 k-points) on 16 vCPUs (Intel Xeon), summing to 2.3 h.", "Together these used 37 vCPU-hours."]}}